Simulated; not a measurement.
{"material": "P6/mmm YbSi₂(11-20) on P-6m2 InSe(0001)", "family": "metals on semiconductors and insulators", "design": {"substrate": "InSe P-6m2", "film": "YbSi2", "fit": 1}, "method": "One abrupt interface between two stoichiometric slabs in vacuum, at 0 K, with the film strained to the substrate. Indices are on the axes of each space group's standard setting. Each crystal was relaxed beforehand in r²SCAN+rVV10 in VASP. The learned potential PET-MAD ranked its faces and endings, and with D3 chose the arrangement, and but for magnetic metals and some other magnets set the film's thinning and inner displacements and each slab's far face, which DFT holds as they are. r²SCAN+rVV10 in our DFT code (PAW, 480 eV, dipole correction) relaxed up to 6 Å on each side of the interface, and the same atoms of each slab alone, for up to three pairs of endings. The values are those of the pair with the highest work of separation less the cost of its two cuts, which is the potential's less what the bare slabs gain in DFT. Band edges are those of the unstrained bulk crystals in HSE06, plus any spin–orbit shift from r²SCAN in VASP, lined up by the atoms' potentials in each slab's middle, and followed to the interface along any field there.", "check_against_measurements": {"summary": "The barriers were compared with published measurements on 249 pairs, whatever face was measured and with a pair's two barriers related by its measured gap, and were 0.45 eV off for electrons and 0.53 for holes (root mean square), with the largest misses on wide gaps. Their differences between two substrates under one metal beat predicting none, though for electrons only narrowly without the gaps of over 5 eV, but those between two metals on one substrate didn't: they were 0.44 eV off against 0.38, though 70% of those measured at 0.2 eV or more had the right sign. The works were compared with those of 62 pairs, mostly from liquid drops on ceramics or glass and then raised by 28% (the median by which the solid metals' calculated surface energies exceed their liquids' measured surface tensions), and were 0.76 J/m² too high on average, most of all on nitrides, SiC and diamond, and their differences were worse than predicting none (1.04 against 0.54 J/m²). The dipole is unchecked. Where two metals' barriers were calculated to differ by 0.65 eV or more, the measured difference was typically a third of that, so a ranking of metals is the calculation's, and may not hold in real contacts. The 25 electron barriers that were calculated at 0.6 eV or less, with 1.5 eV or more for holes, were 0.5 eV too low on average. About a fifth of the library was added after this comparison: most of its magnets, ordered alloys and semimetals, every crystal of over 24 atoms, and those with Pr, Nd or a noble gas. Eleven electron barriers with those metals, seven of them Cr's, were then 0.77 eV off, or 0.43 without Cr on BN, which was 2.2 eV too low. Three more were stopped unfinished.", "properties": {"electron barrier": {"bar": "missed, with an error in a change of substrate of 0.63 eV, against a bar of 0.40 and 1.31 for predicting no change", "least_change_taken_as_resolved": "0.65 eV"}, "hole barrier": {"bar": "missed, with an error in a change of substrate of 0.80 eV, against a bar of 0.40 and 1.71 for predicting no change", "least_change_taken_as_resolved": "0.8 eV"}}, "failed": {"a barrier's change between two metals on one substrate": "an error of 0.44 eV, against a bar of 0.40 and 0.38 for predicting no change", "work of separation": "an error in a change of 1.04 J/m², against a bar of 0.45 and 0.54 for predicting no change"}}, "warnings": ["Nothing tests how far the two crystals would react in time, or whether this interface could be grown. Other faces, endings or oxygen contents can give very different values."], "caution": "Some of these results are doubtful; see the notes after them.", "substrate": {"formula": "InSe", "space_group": "P-6m2", "lattice_lengths_A": [4.026, 4.026, 16.891], "face": "(0001)", "cells_in_the_ending": 1, "outer_planes_before_relaxing": "Se, In at 1.3 Å", "on_the_relaxed_bare_face": "each element's outermost atom lies at a depth of 0.0 Å for Se and 1.3 Å for In", "hse06_gap_eV": 1.1, "r2scan_rvv10_gap_without_spin_orbit_coupling_eV": 0.79, "spin_orbit_coupling_included": true, "bare_ionisation_energy_eV": 5.66, "bare_electron_affinity_eV": 4.56}, "film": {"formula": "YbSi2", "space_group": "P6/mmm", "lattice_lengths_A": [3.996, 3.996, 4.191], "face": "(11-20)", "cells_in_the_ending": 1, "outer_planes_before_relaxing": "YbSi₂, YbSi₂ at 2.0 Å", "on_the_relaxed_bare_face": "each element's outermost atom lies at a depth of 0.0 Å for Si and 0.1 Å for Yb", "note": "The lattice lengths are the unstrained crystal's, and the bare levels the strained film's.", "bare_work_function_eV": 3.96}, "fit": "1 cell of YbSi₂(11-20) on 2 of InSe(0001), with [0001] along [11-20], in 28.1 Å² and 50 atoms; the film is strained by +0.8% and −3.9% in the plane and +1.0% along its normal", "values": {"electron_barrier_eV": -0.31, "hole_barrier_eV": 1.41, "work_of_separation_J_per_m2": 0.49, "shortest_distance_across_A": 3.07, "interface_dipole_eV": -0.29}, "standard_errors": {"electron_barrier_eV": 0.31, "hole_barrier_eV": 0.31, "interface_dipole_eV": 0.31}, "definitions": {"electron_barrier_eV": "The substrate's conduction edge less the Fermi level.", "hole_barrier_eV": "The Fermi level less the substrate's valence edge.", "work_of_separation_J_per_m2": "The energy to part the interface into two relaxed slabs, with the film still strained.", "shortest_distance_across_A": "The shortest distance between an atom of the substrate and one of the film.", "interface_dipole_eV": "How far joining raises the film's levels against the substrate's, from where a common vacuum level puts them.", "standard_errors": "Rough allowances for tied endings, a field in a slab, charge in r²SCAN's bands or a semimetal's gap on the k-mesh. They aren't statistical, and leave out the method's own error."}, "search": ["the learned potential PET-MAD, with D3's dispersion, relaxed 32 placings, and has a work of separation of 0.57 J/m² for this one", "InSe ends, before relaxing and in one cell of its face, in Se, In at 1.3 Å", "YbSi₂ ends, before relaxing and in one cell of its face, in YbSi₂, YbSi₂ at 2.0 Å", "the potential has no spin, and was given Ca in place of Yb"], "other_endings": [], "bonding": "shortest distance across 3.07 Å (Yb–Se, the film's atom first); contacts within 1.17 times their covalent radii and 0.7 Å of both atoms' shortest: Yb–Se 3.6 per nm² at 3.07 Å", "structure": {"cell_A": [[4.026, 0.0, 0.0], [0.0, 6.973, 0.0], [0.0, 0.0, 57.6]], "symbols": "Se In In Se Se In In Se Se In In Se Se In In Se Se In In Se Se In In Se Se In In Se Se In In Se Yb Si Si Yb Si Si Yb Si Si Yb Si Si Yb Si Si Yb Si Si", "substrate_atoms": 32, "positions_from_the_learned_potential_A": [[0.0, 0.01, 6.78], [0.0, 2.33, 8.05], [0.0, 2.32, 10.84], [0.0, 0.0, 12.1], [2.01, 1.16, 15.23], [0.0, 0.0, 16.49], [0.0, 0.0, 19.28], [2.01, 1.16, 20.55], [0.0, 0.0, 23.67], [0.0, 2.32, 24.94], [0.0, 2.32, 27.73], [0.0, 0.0, 29.0], [2.01, 1.16, 32.12], [4.02, 0.0, 33.36], [0.02, 6.91, 36.17], [2.03, 1.14, 37.43], [2.02, 3.49, 6.78], [2.02, 5.82, 8.05], [2.01, 5.81, 10.84], [2.01, 3.49, 12.1], [0.0, 4.65, 15.23], [2.01, 3.49, 16.49], [2.01, 3.49, 19.28], [0.0, 4.65, 20.55], [2.01, 3.49, 23.67], [2.01, 5.81, 24.94], [2.01, 5.81, 27.73], [2.01, 3.49, 29.0], [0.0, 4.65, 32.12], [2.01, 3.49, 33.37], [2.03, 3.5, 36.17], [0.02, 4.62, 37.5], [2.03, 4.61, 50.82], [0.02, 6.92, 50.79], [0.02, 2.3, 50.78], [2.03, 1.12, 48.72], [0.01, 3.43, 48.74], [0.02, 5.79, 48.74], [2.03, 4.61, 46.67], [0.02, 6.92, 46.68], [0.02, 2.29, 46.69], [2.03, 1.12, 44.67], [0.02, 3.43, 44.66], [0.02, 5.78, 44.66], [2.03, 4.61, 42.6], [0.01, 6.93, 42.61], [0.02, 2.3, 42.61], [2.03, 1.13, 40.4], [0.02, 3.44, 40.55], [0.02, 5.8, 40.55]], "relaxed_positions_A": [[0.0, 0.01, 6.78], [0.0, 2.33, 8.05], [0.0, 2.32, 10.84], [0.0, 0.0, 12.1], [2.01, 1.16, 15.23], [0.0, 0.0, 16.49], [0.0, 0.0, 19.28], [2.01, 1.16, 20.55], [0.0, 0.0, 23.67], [0.0, 2.32, 24.94], [0.0, 2.32, 27.73], [0.0, 0.0, 29.0], [2.01, 1.16, 32.12], [4.03, 0.01, 33.39], [0.01, 6.94, 36.19], [2.02, 1.15, 37.49], [2.02, 3.49, 6.78], [2.02, 5.82, 8.05], [2.01, 5.81, 10.84], [2.01, 3.49, 12.1], [0.0, 4.65, 15.23], [2.01, 3.49, 16.49], [2.01, 3.49, 19.28], [0.0, 4.65, 20.55], [2.01, 3.49, 23.67], [2.01, 5.81, 24.94], [2.01, 5.81, 27.73], [2.01, 3.49, 29.0], [0.0, 4.65, 32.12], [2.01, 3.48, 33.38], [2.02, 3.48, 36.17], [0.0, 4.63, 37.44], [2.03, 4.63, 50.7], [0.01, 6.94, 50.67], [0.02, 2.31, 50.66], [2.03, 1.14, 48.6], [0.01, 3.45, 48.62], [0.02, 5.8, 48.62], [2.03, 4.62, 46.55], [0.02, 6.93, 46.56], [0.01, 2.3, 46.56], [2.03, 1.13, 44.61], [0.02, 3.46, 44.58], [0.02, 5.77, 44.58], [2.03, 4.62, 42.55], [0.02, 6.93, 42.56], [0.02, 2.31, 42.56], [2.03, 1.13, 40.56], [0.02, 3.41, 40.53], [0.02, 5.82, 40.53]], "largest_force_eV_per_A": 0.018}, "notes_on_the_results": {"known_limit": "Against measurements of liquid metals on crystals with a gap, this method's works of separation did worse than predicting no change. They are those of ideal, clean faces, and can be many times the measured ones, above all on diamond, SiC and nitrides. ", "warnings": ["The Fermi level has reached r²SCAN's own conduction band, whose carriers hold it back, so the barriers are less sure. The edges are read just behind the relaxed atoms.", "A negative barrier's size isn't reliable, since the edges were corrected after the charge had settled, and the k-mesh misses the band's extremum. It means that there is little or no barrier, and that the other is about the gap."]}, "run_times": ["structure search with the learned potential PET-MAD and D3 (50 atoms): 119 s on 16 vCPUs (AMD EPYC).", "r²SCAN+rVV10 potentials and edges of a bulk crystal in our DFT code (8 atoms): 7 s on 16 vCPUs (AMD EPYC).", "HSE06 band edges of a bulk crystal in our DFT code (8 atoms): 10 s on 16 vCPUs (AMD EPYC).", "r²SCAN+rVV10 relaxation of a slab in our DFT code, 2 runs (18 to 50 atoms): 48 to 550 s each on 16 vCPUs (AMD EPYC).", "r²SCAN+rVV10 single point of a slab in our DFT code, 2 runs (18 to 50 atoms): 30 to 1,105 s each on 16 vCPUs (AMD EPYC).", "r²SCAN+rVV10 relaxation of a slab in our DFT code (32 atoms): 32 s on 16 vCPUs (AMD EPYC).", "r²SCAN+rVV10 single point of a slab in our DFT code (32 atoms): 84 s on 16 vCPUs (AMD EPYC)."]}